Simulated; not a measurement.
{"film": "amorphous Ga–Sn–Zn oxide (Ga:Sn:Zn = 1:2:4)", "atoms_in_a_cell": {"Ga": 10, "Sn": 20, "Zn": 40, "O": 95}, "method": "Plane-wave PAW calculations in our DFT code, on periodic amorphous cells of 52 to 72 metal atoms, which a learned potential quenched and r²SCAN relaxed. The other methods are single points there, and the nuclei are at rest. DD-PBE0 has 1/ε∞ of exact exchange, and HISS is a double range-separated hybrid. DD-RSH-CAM has Thomas and Fermi's range here, counting any filled outer d shells, which isn't fitted to ε(q) as the published method's is. In the gaps that share is 0.275 and that range 1.29 Å⁻¹, while for ε∞ DD-PBE0's share is 1.11 over r²SCAN's ε∞ of the cell. The structures are from the one k-point (¼, ¼, ¼), and the levels and masses from a 2×2×2 mesh that includes Γ. Permittivities are by perturbation theory, with the field on a shifted 2×2×2 mesh in r²SCAN, and at that one k-point in DD-PBE0, which lowered a hybrid's ε∞ by 1% in a cell of InGaZnO₄. The middle of the smooth cutoff is at 540 eV, or 510 in the hybrids and 570 in TASK, and the ageing's trials were at 330.", "film's_making": "The film is modelled by 6 cubic and periodic cells of 165 atoms, with no surface and no hydrogen of their own. They're fully oxidised (Ga at +3, Sn at +4, Zn at +2), so no cation dopes them, and they have no carriers. A learned potential cooled each from a melt, at 30 K/ps from 1,900 to 700 K, at no pressure. Its cations began mixed at random, and cells so small can't show whether they would separate. r²SCAN relaxed the cells to zero pressure, though a cube keeps a shear stress, mostly of 1 to 2 GPa, and aged them: it put a vacancy (neutral, and +2) or a proton at each O, or a hydride beside each metal atom, relaxed, undid that and relaxed again, and kept forms that were over 0.04 eV lower with no O–O or metal–metal bond. A wider search can still find lower ones. A sputtered or ALD film isn't made so, and its structure may differ.", "definitions": "The gap is from the highest filled level to the lowest empty one. The former is a localised tail state, so it isn't a Tauc gap. An edge's zero is the electrostatic potential within 0.5 Å of the O nuclei, less the free atom's, as a mean. It depends on the PAW datasets, so only changes between films in one method mean anything. Those aren't band offsets, since the zero moves with O's neighbours, as a core level does. The mass is the mean of three at the conduction band's minimum, with no carriers. The ions' part is harmonic and at fixed strain, and one soft mode can raise it greatly, so a film's is its cells' median. A metal atom is bonded to each O within 2.4 Å for Ga, 2.6 Å for Sn and 2.5 Å for Zn. The number of atoms that a state is spread over is the inverse of the sum of their shares' squares. Bragg strength is the mean of the three largest |⟨exp(ik·r)⟩|², and crystal-like atoms are counted by Steinhardt's q₆, each for the more ordered of the cations and the anions. A cell that passed 0.35 or 25% was dropped.", "known_errors": "The following tests are of the same methods in amorphous In–Ga–Zn oxides, and not in this film. In one cell of InGaZnO₄, Γ alone gave gaps within 0.05 eV (1.1%) of this mesh's in r²SCAN, TASK, HSE06, PBE0, DD-RSH-CAM and G₀W₀, and finer meshes raised r²SCAN's ε∞ by 0.4%. G₀W₀'s gap there, at Γ, was 21% wider from HSE06 than from r²SCAN. Before any ageing, eight cells of InGaZnO₄ that were three times as large had mean gaps at Γ 11 ± 4% narrower in r²SCAN and 7 ± 2% in HSE06 than eight of 168 atoms (with standard errors). So the gap isn't converged in size, probably since a larger cell holds a deeper tail state. In r²SCAN those cells were 1.3 ± 0.8% denser, and their mean bonds 0.1 to 0.2% longer. For ten cells drawn at random across the films, r²SCAN in VASP (at 600 eV, with its own PAW datasets) gave gaps at Γ 1.2 to 2.7% narrower than our DFT code's, and pressures of 0.8 to 1.1 GPa, which our DFT code's stiffnesses turn into 0.8 to 1.2% more volume. With harder datasets, at 750 eV and Γ alone, one of them had −0.6 GPa.", "lab_check": "Measured amorphous oxides with Sn, Si or Mg were compared with the nearest of our films, or with a mean of two. Films with W, Al, Hf or any other added cation weren't checked, nor were any masses, edges or permittivities. Four densities, of In–Si and In–Sn oxides, were 7.2% off in r²SCAN (root mean square), and their changes by 60% of the measured ones, which misses our bars of 5 and 50%. In–Si's three were 5 to 9% too high and In–Sn's 4% too low, but they were measured in different ways. With no bar set, ours were 16 and 21% denser than an ALD Sn–Zn oxide and SnO₂ from solution. The peaks of nine In–O, Sn–O and Zn–O bond lengths were 0.8% off (root mean square), within our bar of 2%. Against six measured gaps of oxides with Sn or Mg, HSE06's were 17 to 45% too narrow (31% on average), which misses our bar of 15%, r²SCAN's 63% and TASK's 36%, while DD-RSH-CAM's were on average 18% too wide. HISS's and DD-PBE0's were 12 and 15% off, either way (root mean squares). No method gave the changes from film to film better than guessing none, though the papers' ways of reading a gap differ by about as much as their films do. A measured gap is an extrapolated onset, which leaves out the tail states that set these.", "cell": 6, "structure_in_r²SCAN": {"cube's_side_Å": 12.6784, "positions_Å": ["Ga 10.095 12.522 6.843", "Ga 4.846 3.965 9.029", "Ga 3.602 1.170 8.474", "Ga 4.633 3.348 3.752", "Ga 4.968 5.987 2.140", "Ga 7.747 8.760 3.404", "Ga 4.242 8.894 11.695", "Ga 1.001 0.551 3.274", "Ga 7.717 4.273 7.457", "Ga 7.393 9.991 11.734", "Sn 7.041 0.817 8.540", "Sn 10.401 9.099 12.021", "Sn 6.808 1.430 2.224", "Sn 1.571 10.527 12.225", "Sn 12.378 2.975 1.209", "Sn 4.769 5.784 11.188", "Sn 11.263 10.913 4.013", "Sn 10.483 2.462 11.599", "Sn 2.758 10.363 8.844", "Sn 4.438 12.280 3.474", "Sn 0.670 5.345 2.890", "Sn 12.187 4.676 10.014", "Sn 7.713 8.254 6.329", "Sn 7.212 7.153 12.675", "Sn 7.563 4.960 4.470", "Sn 7.420 0.756 11.832", "Sn 7.859 11.658 4.936", "Sn 12.433 8.233 1.763", "Sn 11.028 7.771 4.832", "Sn 12.433 5.412 6.492", "Zn 1.530 3.360 7.767", "Zn 7.821 3.907 10.194", "Zn 3.588 8.504 6.691", "Zn 4.926 2.348 11.547", "Zn 8.748 11.423 1.663", "Zn 11.665 1.944 8.436", "Zn 2.661 1.622 5.474", "Zn 2.344 6.500 8.909", "Zn 5.532 6.392 7.420", "Zn 2.915 5.303 5.634", "Zn 9.150 11.198 9.763", "Zn 12.059 2.367 5.397", "Zn 5.040 7.444 4.389", "Zn 5.939 9.942 8.676", "Zn 3.084 9.021 2.199", "Zn 9.992 1.241 2.638", "Zn 0.135 0.678 11.119", "Zn 1.919 11.066 5.367", "Zn 0.708 8.969 6.955", "Zn 3.102 3.653 0.916", "Zn 11.625 12.479 0.770", "Zn 10.662 4.222 3.803", "Zn 8.722 1.988 5.204", "Zn 12.309 7.678 9.564", "Zn 2.683 0.481 0.588", "Zn 12.111 10.916 9.386", "Zn 1.604 7.827 4.360", "Zn 10.355 9.520 7.459", "Zn 5.277 2.880 6.309", "Zn 2.165 3.155 11.037", "Zn 7.750 7.885 9.549", "Zn 4.963 11.826 6.612", "Zn 8.522 3.763 0.899", "Zn 5.098 11.097 0.864", "Zn 4.739 11.965 10.751", "Zn 10.374 6.176 12.175", "Zn 9.384 6.630 2.052", "Zn 1.847 6.444 12.131", "Zn 0.712 0.123 7.546", "Zn 9.804 6.247 7.891", "O 4.248 10.172 7.435", "O 6.371 8.101 7.920", "O 10.561 6.151 6.050", "O 9.009 8.014 4.644", "O 4.373 9.947 10.180", "O 11.087 9.199 3.080", "O 2.130 1.544 7.385", "O 4.196 6.787 6.038", "O 8.351 0.556 0.989", "O 9.956 11.973 5.074", "O 3.604 2.724 9.468", "O 11.989 6.879 3.293", "O 11.036 7.504 10.950", "O 11.638 4.581 2.085", "O 7.558 2.729 8.585", "O 4.176 7.521 2.662", "O 10.907 0.534 11.789", "O 12.092 9.125 8.394", "O 4.223 4.320 2.298", "O 1.740 5.259 7.242", "O 6.492 6.777 10.764", "O 5.774 4.388 7.516", "O 7.570 9.931 9.883", "O 5.760 4.015 10.677", "O 0.832 12.311 12.668", "O 12.450 9.599 0.204", "O 4.139 5.689 9.159", "O 0.962 3.423 9.609", "O 8.520 8.183 11.544", "O 3.082 4.780 11.937", "O 12.583 0.279 9.314", "O 9.212 5.398 3.466", "O 6.457 8.664 4.744", "O 7.347 6.144 6.201", "O 8.070 0.763 3.799", "O 7.621 3.244 2.472", "O 0.903 6.250 10.335", "O 7.810 7.832 1.838", "O 6.151 1.865 0.293", "O 5.936 8.971 12.523", "O 6.233 11.778 8.127", "O 11.627 0.868 6.806", "O 9.095 8.062 7.887", "O 3.556 3.396 5.314", "O 6.215 6.029 3.491", "O 12.486 4.507 4.650", "O 2.162 6.013 4.005", "O 4.178 10.527 2.538", "O 0.899 6.597 1.131", "O 12.296 3.441 7.104", "O 5.973 12.289 2.116", "O 10.636 7.660 0.897", "O 8.634 5.645 0.316", "O 8.466 2.785 11.648", "O 2.649 0.293 2.499", "O 10.816 3.050 9.691", "O 0.205 7.332 5.854", "O 8.158 10.236 6.341", "O 10.299 11.329 8.169", "O 3.506 11.640 12.339", "O 1.294 10.361 10.277", "O 8.381 0.289 10.075", "O 5.141 1.365 7.420", "O 3.164 2.113 12.365", "O 12.440 1.177 2.059", "O 0.160 2.501 12.002", "O 1.423 11.043 7.379", "O 11.205 4.533 11.749", "O 10.442 2.326 4.223", "O 8.421 5.254 8.856", "O 0.418 11.677 4.172", "O 8.171 10.532 3.269", "O 5.599 5.987 0.420", "O 1.449 3.710 1.901", "O 1.008 1.764 4.603", "O 6.412 11.598 11.999", "O 8.358 0.601 6.720", "O 10.322 2.603 0.988", "O 2.780 9.120 0.203", "O 5.886 11.900 4.946", "O 10.593 11.977 2.340", "O 8.531 3.767 5.892", "O 2.320 8.369 8.288", "O 10.708 10.473 10.662", "O 1.266 8.972 2.810", "O 5.846 1.015 10.361", "O 4.985 1.629 3.281", "O 3.489 7.296 11.264", "O 11.670 5.875 8.486", "O 3.339 12.437 5.234", "O 2.214 9.200 5.511", "O 11.355 9.603 5.686", "O 6.151 3.562 4.775", "O 3.347 12.300 9.342", "O 8.925 10.362 0.094"], "greatest_shear_stress_from_being_held_cubic_GPa": 2.0}, "network_in_r²SCAN": {"percent_of_atoms_by_their_number_of_bonds": {"Ga": {"4": 80, "5": 20}, "Sn": {"5": 25, "6": 75}, "Zn": {"4": 72, "5": 25, "6": 2}, "O": {"2": 2, "3": 49, "4": 48}}, "bonds'_quartiles_Å": {"Ga–O": [1.828, 1.849, 1.888], "Sn–O": [2.022, 2.079, 2.126], "Zn–O": [1.945, 1.997, 2.071]}, "percent_of_linked_polyhedra_that_share": {"a corner": 80, "an edge": 20, "a face": 0}, "radius_of_a_cell's_widest_void_to_the_nuclei_Å": 2.4, "Bragg_strength": 0.22, "percent_of_crystal-like_atoms": 14, "mean_Bader_charges_e": {"Ga": 1.94, "Sn": 2.53, "Zn": 1.33, "O": -1.29}}, "edge_states_in_HSE06": {"highest_filled": {"atoms_that_it_is_spread_over": 14, "percent_on": {"Ga": 0, "Sn": 1, "Zn": 18, "O": 81}}, "lowest_empty": {"atoms_that_it_is_spread_over": 151, "percent_on": {"Ga": 5, "Sn": 18, "Zn": 25, "O": 51}}}, "warnings_on_these_values": ["permittivities: soft_polar_mode", "DD-PBE0's ε∞: coarse_field_mesh"], "values": {"gap, in eV": {"r²SCAN": 1.36, "TASK": 2.25, "HSE06": 2.51, "HISS": 3.43, "DD-PBE0": 3.46, "DD-RSH-CAM": 4.31}, "valence edge against a reference at the O atoms, in eV": {"r²SCAN": -10.02, "TASK": -10.48, "HSE06": -10.88, "HISS": -11.88, "DD-PBE0": -11.47, "DD-RSH-CAM": -12.32}, "conduction edge against a reference at the O atoms, in eV": {"r²SCAN": -8.66, "TASK": -8.22, "HSE06": -8.36, "HISS": -8.44, "DD-PBE0": -8.01, "DD-RSH-CAM": -8.01}, "electron's effective mass, in m₀": {"r²SCAN": 0.235, "TASK": 0.291, "HSE06": 0.261}, "optical permittivity ε∞": {"r²SCAN": 4.1, "DD-PBE0": 3.64}, "ions' part of the static permittivity": {"r²SCAN": 9.7}, "density, in g/cm³": {"r²SCAN": 5.87}, "mean Ga–O bond, in Å": {"r²SCAN": 1.872}, "mean Sn–O bond, in Å": {"r²SCAN": 2.084}, "mean Zn–O bond, in Å": {"r²SCAN": 2.024}, "mean number of bonds of Ga": {"r²SCAN": 4.2}, "mean number of bonds of Sn": {"r²SCAN": 5.75}, "mean number of bonds of Zn": {"r²SCAN": 4.3}, "mean number of bonds of O": {"r²SCAN": 3.46}}, "ageing_in_r²SCAN": {"trials": 514, "distinct_lower_forms_found,_summed_over_their_rounds": 7, "lower_forms_taken": 1, "each_cell's_fall_in_energy_eV": [0.14], "like_trials_afterwards_at_random_sites": 24, "falls_of_over_0.04_eV_in_those": []}, "note_on_the_runs": "A run of the ageing, or of its test, holds up to about 50 relaxations, of which only the longest gives the steps and atoms below. A figure in a warning there is one run's.", "run_times": ["anneals by molecular dynamics, and relaxations with a learned potential, and not DFT, 3 runs (165 atoms): 122 to 930 s each on one shared H100.", "r²SCAN relaxation of the atoms and the volume, in our DFT code, 2 runs (165 atoms): 64 to 88 s each on 16 vCPUs (AMD EPYC, Intel Xeon).", "rough r²SCAN relaxations that age the cell, in our DFT code, 172 runs (164 to 166 atoms): 184 to 4,676 s each on 8 vCPUs (AMD EPYC, Intel Xeon).", "r²SCAN relaxations of the ageing's lower forms, in our DFT code (165 atoms): 207 s on 16 vCPUs (AMD EPYC).", "permittivities by perturbation theory, in r²SCAN and then DD-PBE0, in our DFT code (165 atoms): 82 s on one H100.", "single points in r²SCAN, TASK, HSE06, HISS, DD-PBE0, DD-RSH-CAM, with the search for lower states, in our DFT code (165 atoms): 186 s on one H100.", "effective masses by perturbation theory, in r²SCAN, TASK and HSE06, in our DFT code (165 atoms): 23 s on one H100.", "r²SCAN relaxations that test the cell's ageing, in our DFT code (166 atoms): 5,083 s on 16 vCPUs (Intel Xeon)."]}